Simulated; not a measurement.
{"formula": "RuV4S8", "space_group": "P6_3/mmc", "property": "magnetic ground state among collinear orders", "method": {"name": "r²SCAN", "program": "dft", "known_error": "On metals of V to Ni other than oxides and halides in our tests, it told rightly whether a magnet has a net moment or is an antiferromagnet in 82 of 96, made strong magnets' net moments 14% too large on average, and gave moments to 13 of 22 that have no magnetic order. Its competing phases and elements may have used any of our builds. Put on one zero, their energies agreed within 0.13 meV per atom in nine of ten, but about one magnetic run in fifty ended in another state."}, "notes": ["The moments are spins alone, and a site's is that within a sphere whose radius is about 0.4 of its atom's shortest bond.", "A label such as V1 counts that element's sites, in the structure's order.", "The polarisation is averaged over about 0.1 eV.", "Moments that are too large can reverse the polarisation's sign, as they do in iron.", "In our tests r²SCAN made most magnetic metals' net moments too large, a few by over half. A weak moment can be several times too large, and even a large one may not be real.", "Without a U, r²SCAN can turn an insulating sulfide or selenide with moments into a metal, as r²SCAN did GaV₄S₈ in our tests, though most such metals had no gap in HSE06 either."], "caution": "Some of these results are doubtful; see the notes after them.", "values": {"magnetic_order": "ferrimagnetic", "kind_of_order_is_decided_in_this_method": false, "net_moment_μB_per_formula_unit": 0.05, "magnetisation_T": 0.003, "site_moments_μB": {"Ru": 0.06, "V1": -0.07, "V2": [0.27, -0.52]}, "spin_polarisation_at_fermi_level_percent": 1, "list_of_orders": [{"order": "the ground state's order (spins opposed in 2/3 of the V2–V2 pairs at 3.04 Å and none at 5.84 Å)", "energy_meV_per_magnetic_atom": -0.5}, {"order": "spins opposed in 2/3 of the V2–V2 pairs at 3.04 Å and all at 5.84 Å (0.3 μB on only 1/3 of the V)", "energy_meV_per_magnetic_atom": -0.1}, {"order": "weak moments (no moment on V)", "energy_meV_per_magnetic_atom": 0}, {"order": "no moments", "energy_meV_per_magnetic_atom": 0.5}]}, "structure": {"cell": {"a": 6.398, "c": 11.674}, "sites": [["Ru", "2a", 0, 0, 0], ["V", "2b", 0, 0, 0.25], ["V", "6h", 0.4918, 0.9836, 0.25], ["S", "4f", "1/3", "2/3", 0.1207], ["S", "12k", 0.1664, 0.3328, 0.6269]], "relaxed_in": "r²SCAN", "starting_structure": "a guess, made by putting other elements into a known structure and scaling its cell"}, "ground_state": {"method": "r²SCAN", "program": "dft", "energy_above_hull_meV_per_atom": 82}, "notes_on_the_results": {"notes": ["By their coarse meshes of k-points, the list's energies can be several meV off.", "The magnetic order is undecided, since the lowest states are too close to rank with confidence. The values are for one of them. Spins are opposed in 2/3 of the V2–V2 pairs at 3.04 Å and in 2/3 at 3.36 Å. DFT often gives a metal weak moments that the real one lacks, so this one's may not be real.", "This is the lowest state found from ten collinear starts. The list's distances and energies, per magnetic atom, are from rougher runs with fewer k-points, on the structure relaxed from parallel spins. With the two compared states relaxed and with the full k-points, this state lies 1.5 meV per magnetic atom below the state without moments. The atoms that count as magnetic here are 3/4 of the V."]}}